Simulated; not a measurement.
{"subject": "Diffusion of O in place of N, with one N vacancy, along the Σ5 (310)[001] symmetric tilt boundary of TiN (rock salt)", "series": ["Vacancies, alone or with a guest, diffusing along the Σ5 (310)[001] symmetric tilt boundary of TiN (rock salt), in which the moving element changes", "Diffusion of O in place of N, with one N vacancy, along grain boundaries of TiN (rock salt), in which the boundary changes"], "method": "Plane-wave PAW r²SCAN, at a cutoff of 540 eV, with no spin–orbit coupling, zero-point energy, tunnelling or entropy. The periodic cell has 152 sites and one defect, 7.9 Å from its images. Its size is fixed, as are the atoms at its second boundary, 13.4 Å away. The perfect crystal's cell has 128 sites, and meshes that are about as dense. A learned potential proposed the defect's forms and the hops between them, some of several atoms at once, within about 4.5 Å of the boundary. An optimiser of ours then relaxed on r²SCAN's forces the forms that might be lowest, and the forms and saddles of the lowest routes, aiming at 0.03 eV/Å, on 6 k-points and with a Gaussian smearing of 0.25 eV. Those runs had no spin. Hops in which atoms pass from site to site in a ring round the cell were left out. Each relaxed hop was traced from end to end, in steps that move no atom by more than about 1 Å, so a short one may have no points but its ends and its top. No frequencies were calculated. Each energy is a single point on 36 k-points, with a search for lower electronic states, extrapolated from a smearing of 0.15 eV. There the program solves a few k-points and interpolates to the rest, and the search's trials take a coarser mesh. The other methods are such single points on r²SCAN's deciding structures, on 36 k-points, scaled to their own volume of TiN: PBEsol (510 eV, lengths × 0.9931) and RPBE (510 eV, lengths × 1.01). Lengths, charges and moments are r²SCAN's. A route is a chain of hops that carries O on without end, at least partly along the named direction, and its migration barrier is its highest point over that defect's lowest form. A guest and its vacancy or extra atom travel together, within about half the cell's width, so routes on which they part are left out. Of the host's atoms only N was sent from site to site, so forms and routes with antisites weren't sought, though any that turned up count. They could raise or lower the barrier. Each migration barrier counts from the lowest state in its own cell, so where the boundary binds the mover it can have a higher one than the crystal and still carry more.", "known_errors": "In random cases without a gap, a second search, twice as hard and on another potential, changed the easiest direction's value by 0.03 eV on average (2% of the mean value), and by over 0.1 eV in 4 of 32, and the other direction's by 0.02 eV on average (1% of the mean value), and by over 0.1 eV in 3 of 32. In tests, mostly of metals' grain boundaries, a new search in a cell of about twice the area changed the easiest direction's value by 0.15 eV on average (8% of the mean value), and by over 0.1 eV in 7 of 12, and the other direction's by 0.13 eV on average (6% of the mean value), and by over 0.1 eV in 3 of 11. One ordered boundary or interface at 0 K isn't a real one, which is more disordered and has many routes.", "lab_check": "Too few measurements could be compared to pass or fail our migration barriers in conducting compounds. The mean error of r²SCAN was 1.56 eV for 3 loosely measured activation energies of guests in films of TiN (205% of their size, with all of ours too high). Such measurements disagree widely, and a film may have open gaps between its grains.", "clean_boundary": {"method": "r²SCAN", "crystal": "rock salt", "sigma": 5, "disorientation_deg": 36.87, "energy_J_m2": 1.994, "excess_volume_A": 0.64, "work_of_separation_J_m2": 2.0, "roomiest_hole_radius_A": 2.1, "roomiest_hole_radius_in_the_bulk_A": 1.83, "repeat_in_coincidence_cells": 1, "found_by": "A search of 609 trials on interatomic potentials, ranked by the learned PET-MAD, varied the grains' slide, the boundary's number of atoms and its repeat, at the crystal's composition. r²SCAN relaxed the lowest candidates, and this is the lowest of those that ended soundly, or the simplest that ties with it. Another form lies within 3% of its energy."}, "in_the_perfect_crystal": [{"defect": "O in place of N, with one N vacancy", "searched": {"PET-MAD": {"starts": 20, "forms": 9, "paths": 31}, "r²SCAN": {"forms": 6, "paths": 2}}, "forms": [{"form": "A", "O": {"neighbours_A": {"Ti": [2.2, 2.21, 2.21, 2.21, 2.21, 2.21]}, "next_atom_beyond_those_A": 2.98, "Voronoi_volume_A3": 10.6, "from_the_nearest_N_site_A": 0.0}, "emptiest_N_site_before_it_was_emptied": {"neighbours_A": {"Ti": [2.12, 2.12, 2.12, 2.12, 2.12, 2.12]}, "next_atom_beyond_those_A": 2.99, "Voronoi_volume_A3": 9.5}, "nearest_atom_to_that_site_now_A": 2.19, "O_to_that_A": 5.18, "over_the_lowest_form_eV": {"r²SCAN": 0.0}}, {"form": "B", "O": {"neighbours_A": {"Ti": [2.2, 2.2, 2.2, 2.2, 2.21, 2.21]}, "next_atom_beyond_those_A": 2.97, "Voronoi_volume_A3": 10.6, "from_the_nearest_N_site_A": 0.0}, "emptiest_N_site_before_it_was_emptied": {"neighbours_A": {"Ti": [2.12, 2.12, 2.12, 2.12, 2.12, 2.12]}, "next_atom_beyond_those_A": 2.99, "Voronoi_volume_A3": 9.5}, "nearest_atom_to_that_site_now_A": 2.18, "O_to_that_A": 5.99, "over_the_lowest_form_eV": {"r²SCAN": 0.02}}, {"form": "C", "O": {"neighbours_A": {"Ti": [2.18, 2.18, 2.2, 2.2, 2.21, 2.21]}, "next_atom_beyond_those_A": 2.97, "Voronoi_volume_A3": 10.5, "from_the_nearest_N_site_A": 0.0}, "emptiest_N_site_before_it_was_emptied": {"neighbours_A": {"Ti": [2.12, 2.12, 2.12, 2.12, 2.12, 2.12]}, "next_atom_beyond_those_A": 2.99, "Voronoi_volume_A3": 9.5}, "nearest_atom_to_that_site_now_A": 2.18, "O_to_that_A": 2.99, "over_the_lowest_form_eV": {"r²SCAN": 0.1}}, {"form": "D", "O": {"neighbours_A": {"Ti": [1.84, 1.84, 2.06, 2.06], "N": [2.32, 2.32]}, "next_atom_beyond_those_A": 3.03, "Voronoi_volume_A3": 10.5, "from_the_nearest_N_site_A": 1.59, "Bader_charge_e": -1.33}, "emptiest_N_site_before_it_was_emptied": {"neighbours_A": {"Ti": [2.12, 2.12, 2.12, 2.12, 2.12, 2.12]}, "next_atom_beyond_those_A": 2.99, "Voronoi_volume_A3": 9.5}, "nearest_atom_to_that_site_now_A": 1.6, "O_to_that_A": 1.6, "over_the_lowest_form_eV": {"r²SCAN": 2.69}}], "main_hops": [{"hop": 1, "between_forms": ["D", "C"], "atoms_that_move_A": [["O", 1.59]], "O_at_the_top": {"neighbours_A": {"Ti": [1.84, 1.84, 2.05, 2.29], "N": [2.39, 2.39]}, "next_atom_beyond_those_A": 2.9, "Voronoi_volume_A3": 10.8, "Bader_charge_e": -1.34}, "top_over_its_two_ends_eV": {"r²SCAN": [0.06, 2.65]}, "top_over_the_lowest_form_eV": {"r²SCAN": 2.75}}, {"hop": 2, "between_forms": ["C", "C"], "atoms_that_move_A": [["N", 2.95]], "N_at_the_top": {"neighbours_A": {"Ti": [1.82, 1.85, 1.99, 2.17]}, "next_atom_beyond_those_A": 2.38, "Voronoi_volume_A3": 10.5, "Bader_charge_e": -1.62}, "top_over_its_two_ends_eV": {"r²SCAN": [3.31, 3.31]}, "top_over_the_lowest_form_eV": {"r²SCAN": 3.41}}], "lowest_route_in_any_direction": {"hops_in_a_repeat": 5, "repeat_A": 3.0, "highest_hop": 2, "migration_barrier_eV": {"r²SCAN": 3.41, "PBEsol": 3.36, "RPBE": 3.01}}}], "at_the_boundary": [{"defect": "O in place of N, with one N vacancy", "searched": {"PET-MAD": {"starts": 112, "forms": 111, "paths": 1068}, "r²SCAN": {"forms": 29, "paths": 19, "further_tops_looked_at": 29}}, "forms": [{"form": "A", "O": {"height_A": 2.13, "neighbours_A": {"Ti": [2.05, 2.18, 2.21, 2.21, 2.21]}, "next_atom_beyond_those_A": 2.81, "Voronoi_volume_A3": 11.8, "from_the_nearest_N_site_A": 0.03, "Bader_charge_e": -1.4}, "emptiest_N_site_before_it_was_emptied": {"height_A": 2.11, "neighbours_A": {"Ti": [2.05, 2.06, 2.06, 2.12, 2.12]}, "next_atom_beyond_those_A": 2.83, "Voronoi_volume_A3": 10.8}, "nearest_atom_to_that_site_now_A": 2.06, "O_to_that_A": 5.38, "over_the_lowest_form_eV": {"r²SCAN": 0.0}}, {"form": "B", "O": {"height_A": 0.66, "neighbours_A": {"Ti": [2.07, 2.23, 2.23, 2.24, 2.33]}, "next_atom_beyond_those_A": 2.81, "Voronoi_volume_A3": 12.4, "from_the_nearest_N_site_A": 0.03, "Bader_charge_e": -1.42}, "emptiest_N_site_before_it_was_emptied": {"height_A": 2.11, "neighbours_A": {"Ti": [2.05, 2.06, 2.06, 2.12, 2.12]}, "next_atom_beyond_those_A": 2.83, "Voronoi_volume_A3": 10.8}, "nearest_atom_to_that_site_now_A": 2.06, "O_to_that_A": 5.1, "over_the_lowest_form_eV": {"r²SCAN": 0.05}}, {"form": "C", "O": {"height_A": 0.64, "neighbours_A": {"Ti": [2.1, 2.2, 2.2, 2.21, 2.35]}, "next_atom_beyond_those_A": 2.92, "Voronoi_volume_A3": 13.3, "from_the_nearest_N_site_A": 0.05, "Bader_charge_e": -1.43}, "emptiest_N_site_before_it_was_emptied": {"height_A": 2.11, "neighbours_A": {"Ti": [2.05, 2.06, 2.06, 2.12, 2.12]}, "next_atom_beyond_those_A": 2.83, "Voronoi_volume_A3": 10.8}, "nearest_atom_to_that_site_now_A": 2.06, "O_to_that_A": 2.83, "over_the_lowest_form_eV": {"r²SCAN": 0.14}}, {"form": "D", "O": {"height_A": 0.66, "neighbours_A": {"Ti": [2.1, 2.18, 2.18, 2.22, 2.29]}, "next_atom_beyond_those_A": 2.81, "Voronoi_volume_A3": 12.5, "from_the_nearest_N_site_A": 0.03, "Bader_charge_e": -1.43}, "emptiest_N_site_before_it_was_emptied": {"height_A": 2.11, "neighbours_A": {"Ti": [2.05, 2.06, 2.06, 2.12, 2.12]}, "next_atom_beyond_those_A": 2.83, "Voronoi_volume_A3": 10.8}, "nearest_atom_to_that_site_now_A": 2.06, "O_to_that_A": 3.08, "over_the_lowest_form_eV": {"r²SCAN": 0.2}}, {"form": "E", "O": {"height_A": 0.66, "neighbours_A": {"Ti": [2.11, 2.18, 2.21, 2.21, 2.29]}, "next_atom_beyond_those_A": 2.83, "Voronoi_volume_A3": 12.3, "from_the_nearest_N_site_A": 0.07, "Bader_charge_e": -1.42}, "emptiest_N_site_before_it_was_emptied": {"height_A": 0.65, "neighbours_A": {"Ti": [2.05, 2.06, 2.12, 2.12, 2.24]}, "next_atom_beyond_those_A": 2.83, "Voronoi_volume_A3": 11.2}, "nearest_atom_to_that_site_now_A": 2.14, "O_to_that_A": 3.53, "over_the_lowest_form_eV": {"r²SCAN": 0.25}}, {"form": "F", "O": {"height_A": 2.14, "neighbours_A": {"Ti": [2.07, 2.1, 2.16, 2.17, 2.17]}, "next_atom_beyond_those_A": 2.82, "Voronoi_volume_A3": 11.8, "from_the_nearest_N_site_A": 0.03, "Bader_charge_e": -1.41}, "emptiest_N_site_before_it_was_emptied": {"height_A": 0.65, "neighbours_A": {"Ti": [2.05, 2.06, 2.12, 2.12, 2.24]}, "next_atom_beyond_those_A": 2.83, "Voronoi_volume_A3": 11.2}, "nearest_atom_to_that_site_now_A": 2.14, "O_to_that_A": 3.13, "over_the_lowest_form_eV": {"r²SCAN": 0.39}}, {"form": "G", "O": {"height_A": 0.66, "neighbours_A": {"Ti": [2.09, 2.16, 2.24, 2.25, 2.34]}, "next_atom_beyond_those_A": 2.79, "Voronoi_volume_A3": 12.4, "from_the_nearest_N_site_A": 0.03, "Bader_charge_e": -1.42}, "emptiest_N_site_before_it_was_emptied": {"height_A": 1.18, "neighbours_A": {"Ti": [2.08, 2.09, 2.12, 2.12, 2.25, 2.29]}, "next_atom_beyond_those_A": 2.99, "Voronoi_volume_A3": 10.3}, "nearest_atom_to_that_site_now_A": 2.13, "O_to_that_A": 3.06, "over_the_lowest_form_eV": {"r²SCAN": 0.66}}, {"form": "H", "O": {"height_A": 0.66, "neighbours_A": {"Ti": [2.12, 2.13, 2.25, 2.26, 2.27]}, "next_atom_beyond_those_A": 2.83, "Voronoi_volume_A3": 12.4, "from_the_nearest_N_site_A": 0.07, "Bader_charge_e": -1.43}, "emptiest_N_site_before_it_was_emptied": {"height_A": 1.18, "neighbours_A": {"Ti": [2.08, 2.09, 2.12, 2.12, 2.25, 2.29]}, "next_atom_beyond_those_A": 2.99, "Voronoi_volume_A3": 10.3}, "nearest_atom_to_that_site_now_A": 2.13, "O_to_that_A": 3.01, "over_the_lowest_form_eV": {"r²SCAN": 0.68}}, {"form": "I", "O": {"height_A": 0.42, "neighbours_A": {"Ti": [1.91, 1.92, 2.07, 2.14], "N": [2.25]}, "next_atom_beyond_those_A": 2.42, "Voronoi_volume_A3": 10.5, "from_the_nearest_N_site_A": 1.93, "Bader_charge_e": -1.28}, "emptiest_N_site_before_it_was_emptied": {"height_A": 2.11, "neighbours_A": {"Ti": [2.05, 2.06, 2.06, 2.12, 2.12]}, "next_atom_beyond_those_A": 2.83, "Voronoi_volume_A3": 10.8}, "nearest_atom_to_that_site_now_A": 2.08, "O_to_that_A": 3.42, "over_the_lowest_form_eV": {"r²SCAN": 2.24}}], "main_hops": [{"hop": 1, "between_forms": ["D", "F"], "atoms_that_move_A": [["O", 3.1]], "O_at_the_top": {"height_A": 1.17, "neighbours_A": {"Ti": [1.99, 2.16, 2.16]}, "next_atom_beyond_those_A": 2.5, "Voronoi_volume_A3": 12.6, "Bader_charge_e": -1.39}, "top_over_its_two_ends_eV": {"r²SCAN": [2.11, 1.92]}, "top_over_the_lowest_form_eV": {"r²SCAN": 2.31}}, {"hop": 2, "between_forms": ["B", "I"], "atoms_that_move_A": [["O", 2.2]], "O_at_the_top": {"height_A": 0.22, "neighbours_A": {"Ti": [1.87, 2.03, 2.08], "N": [2.31, 2.39]}, "next_atom_beyond_those_A": 2.67, "Voronoi_volume_A3": 11.8, "Bader_charge_e": -1.31}, "top_over_its_two_ends_eV": {"r²SCAN": [2.6, 0.41]}, "top_over_the_lowest_form_eV": {"r²SCAN": 2.65}}, {"hop": 3, "between_forms": ["one that isn't listed", "H"], "atoms_that_move_A": [["N", 3.04]], "N_at_the_top": {"height_A": 0.15, "neighbours_A": {"Ti": [1.82, 1.88]}, "next_atom_beyond_those_A": 2.32, "Voronoi_volume_A3": 14.8, "Bader_charge_e": -1.59}, "top_over_the_lowest_form_eV": {"r²SCAN": 2.67}}, {"hop": 4, "between_forms": ["one that isn't listed", "one that isn't listed"], "atoms_that_move_A": [["N", 3.0]], "N_at_the_top": {"height_A": 0.21, "neighbours_A": {"Ti": [1.83, 1.92]}, "next_atom_beyond_those_A": 2.45, "Voronoi_volume_A3": 14.0, "Bader_charge_e": -1.6}, "top_over_the_lowest_form_eV": {"r²SCAN": 2.71}}, {"hop": 5, "between_forms": ["E", "H"], "atoms_that_move_A": [["N", 3.05]], "N_at_the_top": {"height_A": 0.16, "neighbours_A": {"Ti": [1.81, 1.89]}, "next_atom_beyond_those_A": 2.3, "Voronoi_volume_A3": 14.8, "Bader_charge_e": -1.59}, "top_over_its_two_ends_eV": {"r²SCAN": [2.51, 2.07]}, "top_over_the_lowest_form_eV": {"r²SCAN": 2.75}}, {"hop": 6, "between_forms": ["C", "G"], "atoms_that_move_A": [["N", 2.92]], "N_at_the_top": {"height_A": 1.21, "neighbours_A": {"Ti": [1.83, 1.89, 2.17], "O": [2.41]}, "next_atom_beyond_those_A": 2.96, "Voronoi_volume_A3": 12.8, "Bader_charge_e": -1.63}, "top_over_its_two_ends_eV": {"r²SCAN": [2.65, 2.12]}, "top_over_the_lowest_form_eV": {"r²SCAN": 2.78}}], "lowest_route_along_[001]": {"hops_in_a_repeat": 10, "repeat_A": {"[001]": 4.23, "[1-30]": 0.0}, "highest_hop": 5, "migration_barrier_eV": {"r²SCAN": 2.75, "PBEsol": 2.69, "RPBE": 2.31}}, "lowest_route_along_[1-30]": {"hops_in_a_repeat": 18, "repeat_A": {"[001]": 0.0, "[1-30]": 6.69}, "highest_hop": 6, "migration_barrier_eV": {"r²SCAN": 2.78, "PBEsol": 2.82, "RPBE": 2.44}}}], "result": {"in the perfect crystal": {"migration_barrier_eV": {"r²SCAN": 3.41, "PBEsol": 3.36, "RPBE": 3.01}}, "along [001]": {"migration_barrier_eV": {"r²SCAN": 2.75, "PBEsol": 2.69, "RPBE": 2.31}}, "along [1-30]": {"migration_barrier_eV": {"r²SCAN": 2.78, "PBEsol": 2.82, "RPBE": 2.44}}, "segregation_energy_eV_negative_if_bound": {"r²SCAN": -1.0, "PBEsol": -1.04, "RPBE": -0.9}, "easiest_top_over_the_lowest_state_in_the_perfect_crystal_eV": {"r²SCAN": 1.75, "PBEsol": 1.65, "RPBE": 1.41}, "easiest_direction_less_the_perfect_crystal_eV": {"r²SCAN": -0.65, "PBEsol": -0.67, "RPBE": -0.7}, "agreement": "The methods agree on the sign. In r²SCAN, PBEsol and RPBE the migration barrier is lower along the boundary. They span 0.05 eV, or 7% of the largest.", "with_the_segregation_energy_counted": {"about": "That difference plus the segregation energy is the change in the activation energy of the flux that this defect carries, while it's dilute and in equilibrium with the perfect crystal. A strongly bound one soon fills its sites, and then gains less. Another defect may carry more.", "easiest_direction_less_the_perfect_crystal_eV": {"r²SCAN": -1.65, "PBEsol": -1.71, "RPBE": -1.6}, "agreement": "The methods agree on the sign. In r²SCAN, PBEsol and RPBE that flux has a lower activation energy along the boundary. They span 0.11 eV, or 6% of the largest."}, "log10_rates": {"about": "The common logarithm of (kT/h) exp(−E/kT), per second, with that migration barrier as E. The prefactor is assumed, and entropies and correlation are left out, so it may be off by a few powers of ten. It's for a defect that is already there.", "at_100_C": {"easiest direction": {"r²SCAN": -24.3, "PBEsol": -23.4, "RPBE": -18.3, "spread": 6.0}, "perfect crystal": {"r²SCAN": -33.2, "PBEsol": -32.5, "RPBE": -27.8, "spread": 5.4}}, "at_400_C": {"easiest direction": {"r²SCAN": -7.4, "PBEsol": -7.0, "RPBE": -4.1, "spread": 3.3}, "perfect crystal": {"r²SCAN": -12.4, "PBEsol": -12.0, "RPBE": -9.4, "spread": 3.0}}}}, "structures": {"of": "O in place of N, with one N vacancy, at the boundary, relaxed in r²SCAN", "cell_A": [[4.2322, 6.6917, 0.0], [-4.2322, 6.6917, 0.0], [0.0, 0.0, 26.7021]], "boundary_at_z_A": 13.35, "symbols": "Ti Ti Ti Ti Ti Ti Ti Ti N N N N N N N N Ti Ti Ti Ti Ti Ti Ti Ti Ti Ti Ti Ti Ti Ti Ti Ti Ti Ti Ti Ti Ti Ti Ti Ti Ti Ti Ti Ti Ti Ti Ti Ti Ti Ti Ti Ti Ti Ti Ti Ti Ti Ti Ti Ti Ti Ti Ti Ti Ti Ti Ti Ti Ti Ti Ti Ti Ti Ti Ti Ti Ti Ti Ti Ti Ti Ti Ti Ti N N N N N N N N N N N N N N N N N N N N N N N N N N N N N N N N N N N N N N N N N N N N N N N N N N N N N N N N N N N N N N N N N N O", "lowest_form_A": [[0.0, 6.26, 0.69], [2.12, 4.11, 1.06], [2.12, 0.76, 25.64], [0.0, 2.92, 26.01], [0.0, 12.96, 0.69], [2.12, 10.8, 1.06], [2.12, 7.46, 25.64], [0.0, 9.61, 26.01], [2.12, 6.31, 0.65], [0.0, 4.24, 1.18], [0.0, 0.9, 25.52], [2.12, 2.97, 26.06], [2.12, 13.0, 0.65], [0.0, 10.93, 1.18], [0.0, 7.59, 25.52], [2.12, 9.66, 26.06], [0.0, 2.39, 2.16], [2.12, 0.34, 2.58], [-0.0, 5.02, 3.29], [2.12, 3.03, 4.06], [0.0, 0.96, 4.64], [2.12, 5.7, 5.36], [-0.0, 3.66, 6.0], [2.12, 1.66, 6.69], [0.01, 6.36, 7.37], [2.12, 4.32, 8.0], [0.01, 2.37, 8.73], [2.12, 0.28, 9.29], [-0.02, 5.01, 10.08], [2.12, 3.09, 10.76], [-0.1, 0.95, 11.21], [2.12, 5.87, 12.34], [-0.0, 3.76, 12.7], [0.02, 0.41, 14.03], [2.12, 2.52, 14.38], [0.16, 4.32, 15.5], [2.12, 6.41, 15.95], [-0.02, 1.69, 16.62], [2.12, 3.66, 17.44], [-0.02, 5.73, 17.97], [2.12, 0.98, 18.7], [0.0, 3.04, 19.33], [2.12, 5.03, 20.02], [-0.0, 0.33, 20.7], [2.12, 2.37, 21.35], [-0.0, 4.31, 22.06], [2.12, 6.38, 22.64], [-0.0, 1.68, 23.4], [2.12, 3.69, 24.12], [0.0, 5.74, 24.54], [-0.0, 9.08, 2.16], [2.12, 7.03, 2.58], [0.0, 11.71, 3.29], [2.12, 9.72, 4.06], [0.0, 7.65, 4.64], [2.12, 12.39, 5.37], [0.0, 10.35, 6.0], [2.12, 8.36, 6.69], [-0.01, 13.05, 7.37], [2.12, 11.01, 7.99], [-0.01, 9.06, 8.73], [2.12, 6.97, 9.3], [0.02, 11.7, 10.08], [2.12, 9.71, 10.77], [0.1, 7.64, 11.21], [2.12, 12.49, 12.43], [0.0, 10.45, 12.7], [-0.02, 7.1, 14.03], [2.12, 9.14, 14.38], [-0.16, 11.01, 15.5], [2.12, 13.14, 15.96], [0.02, 8.38, 16.62], [2.12, 10.35, 17.41], [0.02, 12.43, 17.97], [2.12, 7.69, 18.7], [-0.0, 9.73, 19.33], [2.12, 11.72, 20.0], [0.0, 7.02, 20.7], [2.12, 9.06, 21.34], [0.0, 11.0, 22.06], [2.12, 13.08, 22.64], [0.0, 8.37, 23.4], [2.12, 10.39, 24.13], [0.0, 12.43, 24.54], [2.12, 2.35, 2.12], [0.0, 0.33, 2.59], [2.12, 5.01, 3.29], [0.0, 3.01, 4.03], [2.12, 0.99, 4.66], [0.0, 5.67, 5.33], [2.12, 3.68, 6.03], [0.0, 1.67, 6.68], [2.12, 6.34, 7.33], [-0.0, 4.35, 8.04], [2.12, 2.34, 8.72], [0.0, 0.32, 9.34], [2.12, 5.01, 10.08], [0.01, 3.0, 10.79], [-0.01, 5.8, 12.16], [2.12, 3.71, 12.71], [2.12, 0.42, 13.98], [-0.01, 2.48, 14.54], [2.12, 4.34, 15.46], [-0.01, 6.36, 15.93], [2.12, 1.68, 16.64], [-0.0, 3.68, 17.36], [2.12, 5.7, 18.01], [-0.0, 1.02, 18.66], [2.12, 3.0, 19.38], [0.0, 5.03, 20.02], [2.12, 0.35, 20.67], [0.0, 2.34, 21.37], [2.12, 4.35, 22.04], [0.0, 6.37, 22.67], [2.12, 1.67, 23.41], [-0.0, 3.68, 24.12], [2.12, 5.7, 24.58], [2.12, 9.04, 2.12], [0.0, 7.02, 2.59], [2.12, 11.7, 3.29], [0.0, 9.7, 4.03], [2.12, 7.68, 4.66], [0.0, 12.36, 5.33], [2.12, 10.37, 6.03], [0.0, 8.36, 6.68], [2.12, 13.03, 7.34], [0.0, 11.04, 8.04], [2.12, 9.03, 8.7], [-0.0, 7.01, 9.34], [2.12, 11.72, 10.09], [-0.01, 9.69, 10.79], [2.12, 7.67, 11.26], [0.02, 12.49, 12.16], [2.12, 10.42, 12.74], [2.12, 7.09, 13.99], [0.01, 9.17, 14.54], [0.01, 13.05, 15.93], [2.12, 8.41, 16.61], [0.0, 10.38, 17.36], [2.12, 12.39, 17.99], [0.0, 7.71, 18.66], [2.12, 9.71, 19.35], [-0.0, 11.72, 20.02], [2.12, 7.05, 20.67], [0.0, 9.03, 21.37], [2.12, 11.04, 22.04], [0.0, 13.06, 22.67], [2.12, 8.37, 23.4], [0.0, 10.37, 24.12], [2.12, 12.4, 24.58], [2.12, 0.96, 11.22]], "top_of_the_easiest_route_A": [[0.0, 6.26, 0.69], [2.12, 4.11, 1.06], [2.12, 0.76, 25.64], [0.0, 2.92, 26.01], [0.0, 12.96, 0.69], [2.12, 10.8, 1.06], [2.12, 7.46, 25.64], [0.0, 9.61, 26.01], [2.12, 6.31, 0.65], [0.0, 4.24, 1.18], [0.0, 0.9, 25.52], [2.12, 2.97, 26.06], [2.12, 13.0, 0.65], [0.0, 10.93, 1.18], [0.0, 7.59, 25.52], [2.12, 9.66, 26.06], [-0.01, 2.37, 2.14], [2.1, 0.32, 2.57], [-0.02, 4.99, 3.28], [2.1, 2.99, 4.03], [-0.03, 0.92, 4.63], [2.09, 5.64, 5.35], [-0.03, 3.61, 6.0], [2.08, 1.61, 6.67], [-0.05, 6.28, 7.33], [2.08, 4.27, 8.0], [-0.06, 2.28, 8.68], [2.08, 0.22, 9.26], [-0.02, 4.88, 9.95], [2.07, 2.84, 10.68], [-0.04, 0.87, 11.21], [2.16, 5.8, 12.17], [-0.04, 3.29, 12.69], [-0.13, 0.49, 13.97], [2.17, 2.7, 14.65], [0.04, 4.44, 15.5], [2.2, 6.4, 16.03], [0.05, 1.77, 16.59], [2.16, 3.74, 17.42], [0.06, 5.82, 18.02], [2.15, 1.1, 18.69], [0.04, 3.09, 19.35], [2.15, 5.1, 20.02], [0.03, 0.39, 20.73], [2.14, 2.42, 21.35], [0.03, 4.36, 22.06], [2.14, 6.43, 22.65], [0.02, 1.71, 23.4], [2.13, 3.71, 24.13], [0.01, 5.76, 24.54], [-0.01, 9.06, 2.14], [2.1, 7.01, 2.57], [-0.02, 11.68, 3.3], [2.09, 9.68, 4.04], [-0.02, 7.61, 4.63], [2.09, 12.33, 5.34], [-0.03, 10.29, 5.98], [2.08, 8.29, 6.67], [-0.03, 12.98, 7.32], [2.07, 10.95, 8.01], [-0.04, 8.95, 8.73], [2.04, 6.9, 9.3], [-0.08, 11.59, 10.06], [2.07, 9.51, 10.74], [-0.15, 7.55, 11.31], [2.02, 12.34, 12.01], [0.08, 10.3, 12.68], [0.25, 7.32, 14.17], [2.18, 9.36, 14.57], [0.08, 11.13, 15.53], [2.18, 13.08, 16.07], [0.05, 8.49, 16.67], [2.17, 10.44, 17.43], [0.04, 12.52, 18.0], [2.16, 7.78, 18.72], [0.04, 9.78, 19.35], [2.15, 11.79, 20.01], [0.03, 7.08, 20.72], [2.15, 9.11, 21.34], [0.02, 11.05, 22.07], [2.13, 13.12, 22.65], [0.01, 8.41, 23.4], [2.13, 10.4, 24.13], [0.01, 12.45, 24.54], [2.1, 2.33, 2.1], [-0.01, 0.3, 2.58], [2.1, 4.97, 3.27], [-0.02, 2.98, 4.02], [2.09, 0.95, 4.65], [-0.03, 5.62, 5.31], [2.09, 3.62, 6.02], [-0.04, 1.6, 6.65], [2.08, 6.28, 7.32], [-0.04, 4.26, 8.0], [2.07, 2.26, 8.68], [-0.06, 0.22, 9.29], [2.06, 4.92, 10.1], [-0.04, 2.9, 10.68], [2.02, 0.91, 11.16], [-1.11, 6.63, 13.19], [0.07, 2.48, 14.58], [2.16, 4.46, 15.44], [0.06, 6.48, 15.99], [2.17, 1.78, 16.62], [0.05, 3.76, 17.37], [2.17, 5.78, 18.03], [0.04, 1.1, 18.68], [2.15, 3.09, 19.39], [0.04, 5.09, 20.04], [2.15, 0.41, 20.67], [0.03, 2.39, 21.38], [2.14, 4.39, 22.04], [0.02, 6.41, 22.68], [2.13, 1.71, 23.41], [0.01, 3.7, 24.12], [2.13, 5.72, 24.59], [2.11, 9.02, 2.1], [-0.01, 6.99, 2.58], [2.1, 11.67, 3.27], [-0.02, 9.66, 4.02], [2.09, 7.64, 4.65], [-0.03, 12.31, 5.31], [2.08, 10.31, 6.02], [-0.03, 8.3, 6.67], [2.08, 12.96, 7.31], [-0.04, 10.96, 8.02], [2.07, 8.94, 8.69], [-0.06, 6.92, 9.35], [2.06, 11.6, 10.04], [-0.05, 9.58, 10.78], [2.04, 7.55, 11.25], [-0.02, 12.38, 12.22], [2.15, 10.28, 12.69], [2.19, 7.11, 13.99], [0.04, 9.28, 14.6], [2.18, 11.16, 15.45], [0.08, 13.16, 15.91], [2.17, 8.47, 16.66], [0.05, 10.47, 17.39], [2.16, 12.48, 18.01], [0.05, 7.79, 18.69], [2.16, 9.78, 19.39], [0.04, 11.78, 20.04], [2.15, 7.1, 20.68], [0.03, 9.08, 21.38], [2.14, 11.09, 22.04], [0.02, 13.1, 22.68], [2.13, 8.4, 23.41], [0.01, 10.39, 24.12], [2.13, 12.41, 24.58], [2.07, 3.6, 12.7]]}, "run_times": ["search for forms and paths on the learned potential PET-MAD, 2 runs (151 atoms): 38 to 3,480 s each on 16 vCPUs (AMD EPYC 9755, Intel Xeon).", "r²SCAN relaxations of forms, paths and saddles in the DFT code, 56 runs (127 to 151 atoms): 209 to 3,922 s each on 8 vCPUs (AMD EPYC, AMD EPYC 9755, Intel Xeon, Intel Xeon 6975P-C).", "search for forms and paths on the learned potential PET-MAD, 19 runs (127 to 151 atoms): 2 to 1,689 s each on 8 vCPUs (AMD EPYC, AMD EPYC 9755, Intel Xeon).", "r²SCAN relaxations of forms, paths and saddles in the DFT code, 16 runs (151 atoms): 11 to 37 s each on one H100.", "force constants on the learned potential PET-MAD, from which DFT's optimiser starts, 11 runs (151 atoms): 44 to 96 s each on 8 vCPUs (AMD EPYC 9755).", "r²SCAN single point, with a search for lower electronic states, in the DFT code, 10 runs (128 to 151 atoms): 276 to 1,659 s each on 16 vCPUs (AMD EPYC, AMD EPYC 9755, Intel Xeon 6975P-C).", "r²SCAN single point, with a search for lower electronic states, in the DFT code, 7 runs (151 to 152 atoms): 37 to 54 s each on one H100.", "PBEsol stresses of the perfect crystal, for its lattice, in the DFT code (2 atoms): 5 s on 16 vCPUs (AMD EPYC).", "PBEsol single point, with a search for lower electronic states, in the DFT code, 5 runs (151 to 152 atoms): 23 to 29 s each on one H100.", "RPBE stresses of the perfect crystal, for its lattice, in the DFT code (2 atoms): 5 s on 16 vCPUs (AMD EPYC).", "RPBE single point, with a search for lower electronic states, in the DFT code, 5 runs (151 to 152 atoms): 22 to 31 s each on one H100.", "r²SCAN single point, with a search for lower electronic states, in the DFT code, 6 runs (127 atoms): 27 to 42 s each on one H200.", "PBEsol single point, with a search for lower electronic states, in the DFT code, 3 runs (127 atoms): 20 to 25 s each on one H200.", "RPBE single point, with a search for lower electronic states, in the DFT code, 3 runs (127 atoms): 20 to 25 s each on one H200.", "PBEsol single point, with a search for lower electronic states, in the DFT code (128 atoms): 163 s on 16 vCPUs (AMD EPYC).", "RPBE single point, with a search for lower electronic states, in the DFT code (128 atoms): 169 s on 16 vCPUs (AMD EPYC)."]}